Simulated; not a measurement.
{"formula": "CmTeF", "space_group": "P4/nmm", "property": "Bader charges", "method": {"name": "r²SCAN, with Bader's analysis of the density", "program": "our DFT code", "known_error": "In our tests on over 100 crystals, our DFT code's and VASP's mean charges of an element differed by 0.01 e in the median, and by about 0.3 e at most, in perchlorates, where our DFT code's match a calculation with all the electrons."}, "notes": ["A Bader charge is not an oxidation state: in a salt it's usually smaller, and in an alloy it also counts how the atoms share the space.", "Our own script averages the atoms' charges, and gives any maximum of the density on a bond between two like atoms of a non-metal or metalloid to those atoms.", "The values leave out spin–orbit coupling.", "The remaining notes are on the crystal's structure and ground state.", "Nearly all the compounds of Cm from which the hull is built are copies of like elements' compounds, so a missing competing phase is likelier than usual.", "With spin–orbit coupling a gap in r²SCAN is usually too narrow, so it needn't be nearer the real one than the gap without.", "r²SCAN can choose the wrong magnetic order, or give one to a crystal that really has none."], "values": {"mean_charges_e": {"Cm": 1.89, "Te": -1.04, "F": -0.85}, "mean_basin_volumes_Å3": {"Cm": 19.2, "Te": 34.6, "F": 12.4}}, "structure": {"origin_choice": 2, "cell": {"a": 4.175, "c": 7.591}, "sites": [["Cm", "2c", 0.25, 0.25, 0.1989], ["Te", "2c", 0.25, 0.25, 0.6461], ["F", "2a", 0.75, 0.25, 0]], "relaxed_in": "r²SCAN", "starting_structure": "a guess, made by putting other elements into another crystal's structure, with its cell estimated from like compounds, by learned potentials and a fit to DFT's volumes"}, "ground_state": {"method": "r²SCAN", "program": "our DFT code", "energy_above_hull_meV_per_atom": 48, "magnetic_order": "antiferromagnetic"}, "notes_on_the_results": {"notes": ["The remaining notes are on the crystal's structure and ground state.", "At its size, the gap in r²SCAN is typically 20 to 40% too narrow, by our tests, and can be under half the real one."]}, "run_times": {"this_property": ["Our DFT code, r²SCAN single point with Bader charges (12 atoms, 192 k-points, spin-polarised): 39 s on 16 vCPUs (Intel Xeon)."]}}